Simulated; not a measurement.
{"formula": "Y3AlTiS7", "space_group": "P6_3", "property": "phonon spectrum", "method": {"name": "harmonic phonons by finite displacements in r²SCAN", "program": "The DFT code for the forces and phonopy 4.13 for the interpolation, with our own scripts for the force constants and sums", "known_error": "In our tests of r²SCAN on magnetic insulators, mostly with a U, the highest optical frequency at Γ, without any longitudinal shift, was typically 1% from the measured one and at worst 35% (17 crystals), and the entropy, which lacks the spins' part, up to 22% too low (4)."}, "notes": ["The force constants are from frozen waves at 8 distinct wavevectors, on a superlattice that is at least 12 Å across.", "Its magnetic state has less symmetry than its space group, as has any distortion that comes with it, which can split modes, and where it makes two kinds of one named point, the softer is listed.", "The sums over the modes are given whether or not the crystal survives to each temperature, and leave out anharmonicity, thermal expansion and the spins' part.", "An instability between the calculated wavevectors could be missed, as could a weak one to a uniform strain.", "The Debye temperature is that of a Debye spectrum with the same mean frequency, and can lie far from the usual one, which rests on the sound waves.", "The dispersion's lines are in the reciprocal axes of the conventional cell, and run from Γ up to the wave that doubles the primitive cell. A point with * is interpolated, which is least sure for the lowest branches, and can make a real mode imaginary. The moments make some equivalent directions unlike. Each line is only one of those, and its indices don't say which. Without the LO–TO splitting, its longitudinal modes may be too low at ζ = 0, and any interpolated point is less sure.", "The remaining notes are on the crystal's structure and ground state.", "r²SCAN can choose the wrong magnetic order, or give one to a crystal that really has none."], "caution": "Some of these results are doubtful; see the notes after them.", "values": {"has_imaginary_modes": false, "highest_frequency_cm-1": 484, "optical_frequencies_at_gamma_cm-1": [64, 84, 84, 88, 102, 103, 105, 108, 109, 110, 111, 117, 117, 121, 136, 142, 148, 152, 157, 158, 159, 161, 165, 175, 176, 190, 199, 202, 205, 209, 213, 219, 225, 226, 229, 230, 232, 236, 236, 240, 242, 243, 245, 251, 253, 255, 259, 266, 269, 270, 274, 274, 276, 283, 291, 295, 298, 309, 310, 316, 326, 362, 368, 439, 441, 454, 455, 471, 476], "frequencies_at_zone_boundary_cm-1": {"M": [42, 54, 59, 65, 66, 86, 88, 91, 96, 100, 104, 106, 106, 116, 120, 123, 128, 129, 143, 149, 152, 153, 156, 159, 163, 171, 180, 187, 187, 196, 197, 206, 208, 208, 215, 217, 224, 226, 228, 234, 236, 236, 240, 243, 245, 249, 249, 254, 258, 259, 266, 270, 272, 273, 277, 280, 284, 286, 297, 304, 308, 308, 316, 330, 364, 364, 439, 450, 454, 454, 472, 474], "L": [69, 69, 80, 80, 85, 85, 89, 89, 98, 98, 102, 102, 113, 113, 123, 123, 133, 133, 144, 144, 152, 152, 159, 159, 164, 164, 181, 181, 188, 188, 204, 204, 207, 207, 216, 216, 221, 221, 226, 226, 237, 237, 242, 242, 249, 249, 254, 254, 261, 261, 264, 264, 275, 275, 277, 277, 290, 290, 301, 301, 306, 306, 323, 323, 370, 370, 447, 447, 448, 448, 483, 483], "A": [70, 70, 74, 74, 78, 78, 88, 88, 91, 91, 113, 113, 122, 122, 123, 123, 135, 135, 140, 140, 147, 147, 162, 162, 167, 167, 171, 171, 185, 185, 206, 206, 210, 210, 217, 217, 224, 224, 228, 228, 238, 238, 243, 243, 246, 246, 254, 254, 256, 256, 270, 270, 276, 276, 278, 278, 284, 284, 300, 300, 305, 305, 326, 326, 370, 370, 446, 446, 448, 448, 484, 484]}, "dispersion_cm-1": {"(ζ, 0, 0)": {"ζ = 0": [0, 0, 0, 64, 84, 84, 88, 102, 103, 105, 108, 109, 110, 111, 117, 117, 121, 136, 142, 148, 152, 157, 158, 159, 161, 165, 175, 176, 190, 199, 202, 205, 209, 213, 219, 225, 227, 229, 230, 232, 236, 236, 240, 242, 243, 245, 251, 253, 255, 259, 266, 269, 271, 274, 274, 276, 283, 291, 295, 298, 309, 310, 316, 326, 362, 368, 439, 441, 454, 455, 471, 476], "ζ = 1/4*": [30, 34, 47, 64, 79, 87, 89, 91, 99, 103, 103, 110, 112, 114, 116, 118, 122, 137, 144, 148, 153, 154, 156, 161, 162, 165, 177, 179, 188, 198, 201, 203, 209, 211, 218, 219, 224, 227, 229, 232, 236, 239, 240, 243, 246, 247, 253, 254, 255, 258, 264, 269, 271, 273, 276, 278, 284, 289, 298, 301, 308, 309, 316, 328, 363, 366, 440, 443, 454, 455, 472, 475], "ζ = 1/2": [51, 52, 60, 65, 73, 87, 91, 93, 95, 99, 105, 105, 110, 114, 115, 120, 124, 132, 144, 148, 154, 154, 155, 160, 161, 168, 177, 186, 187, 196, 198, 203, 205, 208, 217, 219, 224, 224, 230, 232, 236, 238, 240, 243, 247, 248, 255, 255, 255, 261, 266, 268, 270, 272, 277, 279, 286, 287, 299, 303, 308, 308, 316, 330, 364, 364, 441, 448, 453, 456, 472, 474]}, "(ζ, ζ, 0)": {"ζ = 0": [0, 0, 0, 64, 84, 84, 88, 102, 103, 105, 108, 109, 110, 111, 117, 117, 121, 136, 142, 148, 152, 157, 158, 159, 161, 165, 175, 176, 190, 199, 202, 205, 209, 213, 219, 225, 227, 229, 230, 232, 236, 236, 240, 242, 243, 245, 251, 253, 255, 259, 266, 269, 271, 274, 274, 276, 283, 291, 295, 298, 309, 310, 316, 326, 362, 368, 439, 441, 454, 455, 471, 476], "ζ = 1/3*": [53, 59, 64, 66, 74, 76, 86, 87, 96, 101, 103, 105, 113, 117, 118, 123, 125, 127, 137, 151, 154, 155, 158, 158, 166, 169, 172, 188, 189, 195, 199, 201, 206, 213, 215, 217, 220, 227, 231, 231, 235, 235, 238, 247, 247, 248, 252, 253, 259, 262, 266, 268, 271, 274, 279, 281, 282, 287, 300, 303, 308, 309, 315, 330, 364, 364, 441, 451, 451, 456, 473, 473], "ζ = 1/2": [42, 54, 59, 65, 66, 86, 88, 91, 96, 100, 104, 106, 106, 116, 120, 123, 128, 129, 143, 149, 152, 153, 156, 159, 163, 171, 180, 187, 187, 196, 197, 206, 208, 208, 215, 217, 224, 226, 228, 234, 236, 236, 240, 243, 245, 249, 249, 254, 258, 259, 266, 270, 272, 273, 277, 280, 284, 286, 297, 304, 308, 308, 316, 330, 364, 364, 439, 450, 454, 454, 472, 474]}, "(0, 0, ζ)": {"ζ = 0": [0, 0, 0, 64, 84, 84, 88, 102, 103, 105, 108, 109, 110, 111, 117, 117, 121, 136, 142, 148, 152, 157, 158, 159, 161, 165, 175, 176, 190, 199, 202, 205, 209, 213, 219, 225, 227, 229, 230, 232, 236, 236, 240, 242, 243, 245, 251, 253, 255, 259, 266, 269, 271, 274, 274, 276, 283, 291, 295, 298, 309, 310, 316, 326, 362, 368, 439, 441, 454, 455, 471, 476], "ζ = 1/4*": [40, 45, 68, 78, 81, 81, 87, 95, 96, 96, 99, 112, 112, 114, 120, 120, 136, 138, 145, 145, 151, 153, 157, 161, 162, 165, 169, 174, 181, 202, 203, 206, 209, 215, 215, 220, 221, 224, 229, 230, 236, 239, 244, 245, 245, 248, 252, 253, 254, 255, 265, 269, 270, 271, 277, 281, 284, 287, 296, 305, 305, 312, 315, 329, 367, 370, 441, 443, 451, 453, 477, 481], "ζ = 1/2": [70, 70, 74, 74, 78, 78, 88, 88, 91, 91, 113, 113, 122, 122, 123, 123, 135, 135, 140, 140, 147, 147, 162, 162, 167, 167, 171, 171, 185, 185, 206, 206, 210, 210, 217, 217, 224, 224, 228, 228, 238, 238, 243, 243, 246, 246, 254, 254, 256, 256, 270, 270, 276, 276, 278, 278, 284, 284, 300, 300, 305, 305, 326, 326, 370, 370, 446, 446, 448, 448, 484, 484]}}, "density_of_states": {"bin_width_cm-1": 25, "percent_of_modes": [0, 1, 4, 8, 9, 6, 9, 5, 11, 11, 11, 7, 6, 1, 3, 0, 0, 4, 3, 2]}, "mean_frequency_cm-1": 221, "mean_frequency_by_element_cm-1": {"Y": 130, "Al": 339, "Ti": 218, "S": 243}, "debye_temperature_of_the_mean_frequency_K": 424, "widest_gap_cm-1": 68, "branch_groups": [{"branches": 64, "range_cm-1": [0, 330], "kinetic_energy_percent": {"S": 59, "Y": 28}}, {"branches": 2, "range_cm-1": [362, 371], "kinetic_energy_percent": {"S": 98}}, {"branches": 4, "range_cm-1": [439, 456], "kinetic_energy_percent": {"Al": 56, "S": 44}}, {"branches": 2, "range_cm-1": [471, 484], "kinetic_energy_percent": {"Al": 62, "S": 37}}], "zero_point_energy_meV_per_atom": 41.1, "vibrational_free_energy_meV_per_atom": {"50 K": 41, "100 K": 38, "200 K": 24, "298 K": 0, "600 K": -116, "1000 K": -328}, "vibrational_entropy_J_per_K_mol_atoms": {"50 K": 2.2, "100 K": 8.0, "200 K": 19.4, "298 K": 27.9, "600 K": 44.3, "1000 K": 56.8}, "isochoric_heat_capacity_J_per_K_mol_atoms": {"50 K": 4.8, "100 K": 12.5, "200 K": 19.9, "298 K": 22.4, "600 K": 24.3, "1000 K": 24.7}, "isochoric_specific_heat_at_298_K_J_per_g_K": 0.474, "mean_on_site_force_constant_N_per_m": {"Y": 107, "Al": 217, "Ti": 152, "S": 126}, "rms_displacement_along_one_axis_at_298_K_Å": {"Y": 0.094, "Al": 0.088, "Ti": 0.082, "S": 0.089}, "rms_displacement_along_one_axis_at_0_K_Å": {"Y": 0.042, "Al": 0.05, "Ti": 0.044, "S": 0.051}, "rms_displacement_by_axis_at_298_K_Å": {"Y": {"c": 0.088, "perpendicular to c": 0.096}, "Al": {"c": 0.076, "perpendicular to c": 0.093}, "Ti": {"c": 0.071, "perpendicular to c": 0.087}, "S": {"c": 0.086, "perpendicular to c": 0.091}}}, "structure": {"cell": {"a": 9.618, "c": 6.227}, "sites": [["Y", "6c", 0.1538, 0.3801, 0], ["Al", "2b", "1/3", "2/3", 0.4262], ["Ti", "2a", 0, 0, 0.3411], ["S", "2b", "1/3", "2/3", 0.7862], ["S", "6c", 0.092, 0.5712, 0.2715], ["S", "6c", 0.1036, 0.2378, 0.5945]], "relaxed_in": "r²SCAN", "starting_structure": "a guess, made by putting other elements into another crystal's structure, and relaxing or resizing it with learned potentials"}, "ground_state": {"method": "r²SCAN", "program": "dft", "energy_above_hull_meV_per_atom": 29, "magnetic_order": "antiferromagnetic", "kind_of_order_is_decided_in_this_method": false}, "notes_on_the_results": {"notes": ["With so small a gap the electrons are smeared by 0.15 eV, as a metal's are, which can put some of them across it.", "The band gap in r²SCAN is too small for Born charges, so the LO–TO splitting is left out near Γ, and the top of each band of modes may be too low. So may the highest frequency, and any gap between the bands may be too wide or not be real.", "The zone's boundary is listed only where a wave doubles the cell. The softest mode there has 60% of its kinetic energy on Y and 34% on S, and moves the atoms mostly perpendicular to c.", "The forces are those of its calculated antiferromagnetic order at 0 K.", "The remaining notes are on the crystal's structure and ground state.", "The magnetic order is undecided, since the lowest states are too close to rank with confidence.", "A distortion to a lower symmetry strains the crystal by up to 0.5% and shifts atoms by up to 0.04 Å, which is averaged out in the structure that is given.", "Calculated moments can open a gap as narrow as this crystal's in one that is really a metal, as r²SCAN's do in TaSe₂, though a real gap may also be wider."]}, "run_times": {"this_property": ["r²SCAN single point, 325 runs (spin-polarised): from 42 s (48 atoms, 48 k-points) to 5.7 min (96 atoms, 24 k-points) on 16 vCPUs, summing to 12 h.", "phonopy, phonon spectrum and thermal properties from given force constants (24 atoms): 2 s on 4 vCPUs (AMD EPYC).", "phonopy, phonon density of states from given force constants (24 atoms): 2 s on 4 vCPUs (AMD EPYC).", "phonopy, phonon dispersion from given force constants (24 atoms): 2 s on 4 vCPUs (AMD EPYC).", "Together these used 189 vCPU-hours."]}}